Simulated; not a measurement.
{"series": "Ordered monolayers: R = 1H,1H,2H,2H-perfluorohexyl; bare Cu(100); 2.63 molecules per nm²", "what_changes": "the head", "about": "These values are gathered from the members' own records, and the series may have further members that aren't given here. A pair of members is compared in the methods that have both. The methods disagree on it if two put it in opposite orders, each by more than any stated margin, and it's otherwise too close to tell if one is within that margin. Signs are counted likewise. A percentage is null where the mean size is within the margin. Agreement between methods doesn't show that they're right.", "quantities": [{"quantity": "the energy of the equation, per molecule, in eV", "methods_and_checks": ["Plane-wave PAW DFT in VASP 6.6.1, at 0 K with no vibrations. rev-vdW-DF2 relaxed the structures, and r²SCAN+rVV10, optB88-vdW and BEEF-vdW are single points on those. These calculations missed our marks against measured monolayers, as their changes of work function are off by 69 to 87%, mostly too negative, and their energies are unchecked. A second, harder search of 55 random layers found a packing over 0.1 eV lower for 3 of them, by up to 0.3 eV (16%). It moved their changes of work function, which depend strongly on the packing, by about 0.14 eV (12%) on average, and by up to 1.6 eV."], "members": [{"member": "R–COOH → RCOO* + ½ H₂", "rev-vdW-DF2": -1.29, "r²SCAN+rVV10": -1.68, "optB88-vdW": -1.62, "BEEF-vdW": -1.04}, {"member": "R–PO(OH)₂ → RPO₃H* + ½ H₂", "rev-vdW-DF2": -1.88, "r²SCAN+rVV10": -2.34, "optB88-vdW": -2.21, "BEEF-vdW": -1.53}, {"member": "R–SH → RS* + ½ H₂", "rev-vdW-DF2": -1.89, "r²SCAN+rVV10": -2.29, "optB88-vdW": -2.05, "BEEF-vdW": -1.53}], "agreement": {"margin": 0.1, "all methods": {"on_each_member's_sign": {"agree": 3, "disagree": 0}, "on_each_pair's_order": {"agree": 2, "disagree": 0, "too_close_to_tell": 1}}, "r²SCAN+rVV10 against rev-vdW-DF2": {"on_each_member's_sign": {"agree": 3, "disagree": 0}, "on_each_pair's_order": {"agree": 2, "disagree": 0, "too_close_to_tell": 1}, "mean_difference": -0.417, "mean_absolute_difference_as_percent_of_the_mean_size": 24.7, "mean_absolute_difference_in_changes_between_members_as_percent_of_their_mean_size": 11.7}, "optB88-vdW against rev-vdW-DF2": {"on_each_member's_sign": {"agree": 3, "disagree": 0}, "on_each_pair's_order": {"agree": 2, "disagree": 0, "too_close_to_tell": 1}, "mean_difference": -0.273, "mean_absolute_difference_as_percent_of_the_mean_size": 16.2, "mean_absolute_difference_in_changes_between_members_as_percent_of_their_mean_size": 28.3}, "BEEF-vdW against rev-vdW-DF2": {"on_each_member's_sign": {"agree": 3, "disagree": 0}, "on_each_pair's_order": {"agree": 2, "disagree": 0, "too_close_to_tell": 1}, "mean_difference": 0.32, "mean_absolute_difference_as_percent_of_the_mean_size": 19.0, "mean_absolute_difference_in_changes_between_members_as_percent_of_their_mean_size": 18.3}}}, {"quantity": "the change of work function, in eV", "methods_and_checks": ["Plane-wave PAW DFT in VASP 6.6.1, at 0 K with no vibrations. rev-vdW-DF2 relaxed the structures, and r²SCAN+rVV10, optB88-vdW and BEEF-vdW are single points on those. These calculations missed our marks against measured monolayers, as their changes of work function are off by 69 to 87%, mostly too negative, and their energies are unchecked. A second, harder search of 55 random layers found a packing over 0.1 eV lower for 3 of them, by up to 0.3 eV (16%). It moved their changes of work function, which depend strongly on the packing, by about 0.14 eV (12%) on average, and by up to 1.6 eV."], "members": [{"member": "R–COOH → RCOO* + ½ H₂", "rev-vdW-DF2": 0.07, "r²SCAN+rVV10": 0.04, "optB88-vdW": 0.1, "BEEF-vdW": 0.2}, {"member": "R–PO(OH)₂ → RPO₃H* + ½ H₂", "rev-vdW-DF2": -0.67, "r²SCAN+rVV10": -0.71, "optB88-vdW": -0.64, "BEEF-vdW": -0.53}, {"member": "R–SH → RS* + ½ H₂", "rev-vdW-DF2": -0.72, "r²SCAN+rVV10": -0.75, "optB88-vdW": -0.69, "BEEF-vdW": -0.58}], "agreement": {"margin": 0.3, "all methods": {"on_each_member's_sign": {"agree": 2, "disagree": 0, "too_close_to_tell": 1}, "on_each_pair's_order": {"agree": 2, "disagree": 0, "too_close_to_tell": 1}}, "r²SCAN+rVV10 against rev-vdW-DF2": {"on_each_member's_sign": {"agree": 2, "disagree": 0, "too_close_to_tell": 1}, "on_each_pair's_order": {"agree": 2, "disagree": 0, "too_close_to_tell": 1}, "mean_difference": -0.0333, "mean_absolute_difference_as_percent_of_the_mean_size": 6.8, "mean_absolute_difference_in_changes_between_members_as_percent_of_their_mean_size": 1.3}, "optB88-vdW against rev-vdW-DF2": {"on_each_member's_sign": {"agree": 2, "disagree": 0, "too_close_to_tell": 1}, "on_each_pair's_order": {"agree": 2, "disagree": 0, "too_close_to_tell": 1}, "mean_difference": 0.03, "mean_absolute_difference_as_percent_of_the_mean_size": 6.2, "mean_absolute_difference_in_changes_between_members_as_percent_of_their_mean_size": 0.0}, "BEEF-vdW against rev-vdW-DF2": {"on_each_member's_sign": {"agree": 2, "disagree": 0, "too_close_to_tell": 1}, "on_each_pair's_order": {"agree": 2, "disagree": 0, "too_close_to_tell": 1}, "mean_difference": 0.137, "mean_absolute_difference_as_percent_of_the_mean_size": 28.1, "mean_absolute_difference_in_changes_between_members_as_percent_of_their_mean_size": 1.3}}}]}